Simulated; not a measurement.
{"formula": "BaCuIn2Ge", "space_group": "I4mm", "property": "plasma frequency and Fermi velocity", "method": {"name": "r²SCAN", "program": "The DFT code and BoltzTraP2 26.3.1", "known_error": "In our tests on 28 metals, its plasma frequencies missed the measured ones by 13% in the median and were mostly too high, most of all in the magnets Fe and FeSn, at 1.7 and 2.6 times the measured."}, "notes": ["BoltzTraP2 interpolated the bands from 990 irreducible k-points. The sums over the Fermi surface are at 300 K, without spin–orbit coupling. The plasma frequency is Drude's, unscreened. All electrons are taken to have one mean free path λ, which isn't calculated. Correlations that make electrons heavier are left out."], "structure": {"cell": {"a": 4.602, "c": 11.516}, "sites": [["Ba", "2a", 0, 0, 0], ["Cu", "2a", 0, 0, 0.3775], ["In", "4b", 0, 0.5, 0.2528], ["Ge", "2a", 0, 0, 0.5925]], "relaxed_in": "r²SCAN", "starting_structure": "a guess, made by putting other elements into another crystal's structure, and relaxing or resizing it with learned potentials"}, "values": {"plasma_frequency_eV": 4.15, "rms_fermi_velocity_1e5_m_per_s": 7.48, "resistivity_times_mean_free_path_1e-16_ohm_m2": 22.9, "lowest_plasma_frequency_eV": 2.45, "highest_plasma_frequency_eV": 4.78, "resistivity_times_mean_free_path_along_best_axis_1e-16_ohm_m2": 17.9, "resistivity_times_mean_free_path_along_worst_axis_1e-16_ohm_m2": 51.4}, "ground_state": {"method": "r²SCAN", "program": "dft", "energy_above_hull_meV_per_atom": 7, "magnetic_order": "none"}, "notes_on_the_results": {"notes": ["The plasma frequency is 4.78 eV in the ab plane and 2.45 along c, with a root mean square of 4.15. On their own k-mesh, these sums have 0.29 states per eV and atom at the Fermi level.", "The resistivity times λ is 17.9 × 10⁻¹⁶ Ω m² in the ab plane and 51.4 along c, with a harmonic mean of 22.9."]}, "run_times": {"this_property": ["r²SCAN single point with band energies, 5 runs (5 atoms, 400 k-points): from 15 s (bands at 65 k-points) to 49 s (bands at 320 k-points) on 4 vCPUs (AMD EPYC), summing to 3.0 min.", "r²SCAN single point with band energies, 2 runs (5 atoms, 400 k-points): 10 s (bands at 387 k-points) and 22 s (bands at 990 k-points) on 16 vCPUs (AMD EPYC).", "BoltzTraP2, band interpolation and Boltzmann transport, 4 runs (5 atoms, 4 bands): from 8 s (387 irreducible k-points) to 14 s (153 irreducible k-points) on 4 vCPUs (AMD EPYC), summing to 46 s.", "Together these used 24 vCPU-minutes."]}}